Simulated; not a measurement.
{"material": "P4/nmm WO₃(001) on I-42m NiSi₃P₄(100)", "family": "junctions of semiconductors and insulators", "design": {"substrate": "NiSi3P4", "film": "WO3", "fit": 1}, "method": "One abrupt interface between two stoichiometric slabs in vacuum, at 0 K, with the film strained to the substrate. Indices are on the axes of each space group's standard setting. Each crystal was relaxed beforehand in r²SCAN+rVV10 in VASP. The learned potential PET-MAD ranked its faces and endings, and with D3 chose the arrangement, and but for magnetic metals and some other magnets set the film's thinning and inner displacements and each slab's far face, which DFT holds as they are. r²SCAN+rVV10 in our DFT code (PAW, 480 eV, dipole correction) relaxed up to 6 Å on each side of the interface, and the same atoms of each slab alone, for up to three pairs of endings. The values are those of the pair with the highest work of separation less the cost of its two cuts, which is the potential's less what the bare slabs gain in DFT. That pair's bare substrate is then looked up in a table, made once beforehand, of the slabs that this library's calculations relaxed for the same cut of that face. The lowest in the same cell and on the same k-mesh is taken, unless one on another mesh, or in a smaller cell that tiles this one, is clearly lower. Any with more paired anions is passed over. The table's slab is run as it stands, in this cell and on this k-mesh, and here it's 0.20 J/m² lower than the search's own. So the work of separation, the substrate's bare levels and the dipole are that slab's. The bare film is the search's own, and may not be its lowest. The field that carries the joined cell's band edges to the interface is still fitted with the search's own slab. Band edges are those of the unstrained bulk crystals in HSE06, plus any spin–orbit shift, lined up by the atoms' potentials in each slab's middle, and followed to the interface along any field there. The spin–orbit shifts of WO₃ are from r²SCAN in VASP.", "check_against_measurements": {"summary": "The valence offsets were compared with published measurements on 103 pairs, whatever face was measured, and the conduction offsets on 40, many of them derived from measured gaps. They were 0.91 and 0.93 eV off (root mean square). Half of the valence offsets were within 0.38 eV, but 19 missed by over 1 eV, and the worst by 3.9 eV. Sorted afterwards, those with a face that is said to be made neutral by a partly filled plane, or with a warning of a field, did no better than predicting no change, and those with a gap of over 6 eV were about 1.2 eV off. The work and the dipole are unchecked. About a fifth of the library was added after this comparison: most of its magnets, ordered alloys and semimetals, every crystal of over 24 atoms, and those with Pr, Nd or a noble gas.", "properties": {"valence offset": {"bar": "missed, with a mean error in a change of 0.92 eV, against a bar of 0.35 and 1.76 for predicting no change", "least_change_taken_as_resolved": "0.95 eV"}, "conduction offset": {"bar": "missed, with a mean error in a change of 0.70 eV, against a bar of 0.35 and 1.42 for predicting no change", "least_change_taken_as_resolved": "0.95 eV"}}}, "known_limit": "Our DFT code often warns that a k-mesh, which is shifted off Γ, lacks the crystal's symmetry. For 107 bulk crystals with that warning, the HSE06 gaps were within 0.1 eV of VASP's. Its effect on the slabs is untested.", "warnings": ["Nothing tests how far the two crystals would react in time, or whether this interface could be grown. Other faces, endings or oxygen contents can give very different values."], "caution": "Some of these results are doubtful; see the notes after them.", "substrate": {"formula": "NiSi3P4", "space_group": "I-42m", "lattice_lengths_A": [5.155, 5.155, 10.338], "face": "(100)", "cells_in_the_ending": 1, "outer_planes_before_relaxing": "P₂, NiSi₃ at 1.3 Å, P₄ at 2.6 Å (the cut goes through a plane of P₄, and leaves it partly filled, with P₂)", "on_the_relaxed_bare_face": "each element's outermost atom lies at a depth of 0.0 Å for P, 1.1 Å for Si and 1.3 Å for Ni", "hse06_gap_eV": 0.9, "r2scan_rvv10_gap_without_spin_orbit_coupling_eV": 0.42, "spin_orbit_coupling_included": false, "bare_ionisation_energy_eV": 5.66, "bare_electron_affinity_eV": 4.76}, "film": {"formula": "WO3", "space_group": "P4/nmm", "lattice_lengths_A": [5.302, 5.302, 3.92], "face": "(001)", "cells_in_the_ending": 1, "outer_planes_before_relaxing": "O, WO₄ at 2.0 Å, W at 2.3 Å (the cut goes through a plane of O₂, and leaves it partly filled, with O)", "on_the_relaxed_bare_face": "each element's outermost atom lies at a depth of 0.0 Å for O and 1.7 Å for W", "note": "The lattice lengths are the unstrained crystal's, and the bare levels the strained film's.", "hse06_gap_eV": 1.66, "r2scan_rvv10_gap_without_spin_orbit_coupling_eV": 0.94, "spin_orbit_coupling_included": true, "bare_ionisation_energy_eV": 8.74, "bare_electron_affinity_eV": 7.08}, "fit": "2 cells of WO₃(001) on 1 of NiSi₃P₄(100), with [100] along [010], in 53.3 Å² and 168 atoms; the film is strained by −2.5% and −2.8% in the plane and +2.5% along its normal", "values": {"valence_offset_eV": -2.07, "conduction_offset_eV": -1.31, "work_of_separation_J_per_m2": 0.58, "shortest_distance_across_A": 1.59, "interface_dipole_eV": 1.01, "alignment": "a broken gap (type III), with the lower conduction edge in WO₃ and the higher valence edge in NiSi₃P₄"}, "standard_errors": {"valence_offset_eV": 0.2, "conduction_offset_eV": 0.2, "interface_dipole_eV": 0.2}, "definitions": {"valence_offset_eV": "The film's valence edge less the substrate's.", "conduction_offset_eV": "The film's conduction edge less the substrate's.", "work_of_separation_J_per_m2": "The energy to part the interface into two relaxed slabs, with the film still strained.", "shortest_distance_across_A": "The shortest distance between an atom of the substrate and one of the film.", "interface_dipole_eV": "How far joining raises the film's levels against the substrate's, from where a common vacuum level puts them.", "standard_errors": "Rough allowances for tied endings, a field in a slab, charge in r²SCAN's bands or a semimetal's gap on the k-mesh. They aren't statistical, and leave out the method's own error."}, "search": ["the learned potential PET-MAD, with D3's dispersion, relaxed 32 placings of 2 pairs of endings, and has a work of separation of 0.93 J/m² for this one, against its own bare slabs", "NiSi₃P₄ ends, before relaxing and in one cell of its face, in P₂, NiSi₃ at 1.3 Å, P₄ at 2.6 Å (the cut goes through a plane of P₄, and leaves it partly filled, with P₂)", "WO₃ ends, before relaxing and in one cell of its face, in O, WO₄ at 2.0 Å, W at 2.3 Å (the cut goes through a plane of O₂, and leaves it partly filled, with O)"], "other_endings": ["with NiSi₃P₄ ending in another arrangement of the same planes, the search's own cells rank 0.48 J/m² behind in the same DFT, and that pair was taken no further"], "bonding": "shortest distance across 1.59 Å (O–P, the film's atom first); contacts within 1.17 times their covalent radii and 0.7 Å of both atoms' shortest: O–P 1.9 per nm² at 1.59 Å, O–Si 1.9 per nm² at 1.64 Å", "structure": {"cell_A": [[5.155, 0.0, 0.0], [0.0, 10.338, 0.0], [0.0, 0.0, 61.44]], "symbols": "P P Ni Si Si Si P P P P Ni Si Si Si P P P P Ni Si Si Si P P P P Ni Si Si Si P P P P Ni Si Si Si P P P P Ni Si Si Si P P P P Ni Si Si Si P P P P Ni Si Si Si P P P P Ni Si Si Si P P O W O O O O W O O W O O O O W O O W O O O O W O O W O O O O W O O W O O O O W O O W O O O O W O O W O O O O W O O W O O O O W O O W O O O O W O O W O O O O W O O W O O O O W O O W O O O O W O", "substrate_atoms": 72, "positions_from_the_learned_potential_A": [[0.66, 3.82, 6.76], [4.31, 2.11, 6.78], [4.63, 0.56, 8.28], [4.82, 5.4, 8.14], [2.99, 7.22, 7.71], [2.53, 2.88, 7.94], [3.95, 8.95, 9.05], [1.31, 1.27, 9.08], [3.64, 4.07, 9.54], [1.39, 6.36, 9.26], [2.43, 5.26, 10.83], [2.65, 10.29, 10.37], [5.05, 2.52, 10.41], [0.14, 7.8, 10.47], [1.21, 3.82, 11.79], [3.9, 6.49, 11.77], [1.3, 9.16, 11.83], [3.89, 1.19, 11.82], [0.0, 0.0, 13.08], [0.0, 5.17, 13.08], [2.58, 7.75, 13.08], [2.58, 2.58, 13.08], [3.91, 9.11, 14.32], [1.25, 1.23, 14.32], [3.82, 3.94, 14.41], [1.33, 6.4, 14.41], [2.58, 5.17, 15.65], [2.58, 0.0, 15.65], [5.15, 2.58, 15.65], [0.0, 7.75, 15.65], [1.33, 3.94, 16.9], [3.82, 6.4, 16.9], [1.25, 9.11, 16.99], [3.91, 1.23, 16.99], [0.0, 0.0, 18.23], [5.15, 5.17, 18.23], [2.58, 7.75, 18.23], [2.58, 2.58, 18.23], [3.91, 9.11, 19.48], [1.25, 1.23, 19.48], [3.82, 3.94, 19.56], [1.33, 6.4, 19.56], [2.58, 5.17, 20.81], [2.58, 0.0, 20.81], [0.0, 2.58, 20.81], [0.0, 7.75, 20.81], [1.33, 3.94, 22.05], [3.82, 6.4, 22.05], [1.25, 9.11, 22.14], [3.91, 1.23, 22.14], [0.0, 0.0, 23.39], [0.0, 5.17, 23.39], [2.58, 7.75, 23.39], [2.58, 2.58, 23.39], [3.85, 9.16, 24.69], [1.28, 1.17, 24.6], [3.91, 3.88, 24.67], [1.25, 6.49, 24.7], [2.76, 5.36, 25.69], [2.43, 10.3, 26.16], [0.12, 2.53, 25.94], [5.0, 7.74, 26.03], [1.52, 4.06, 26.85], [3.8, 6.32, 27.33], [1.22, 8.81, 27.48], [3.91, 1.27, 27.26], [0.57, 0.45, 27.97], [0.38, 5.27, 28.34], [2.04, 6.97, 28.72], [2.88, 2.97, 28.34], [1.12, 1.99, 29.31], [4.67, 3.7, 29.73], [4.62, 9.48, 54.68], [4.62, 9.47, 53.0], [3.52, 0.66, 52.67], [0.98, 0.24, 52.67], [0.56, 7.95, 52.67], [3.09, 8.38, 52.66], [2.04, 1.72, 52.21], [4.61, 9.48, 50.52], [2.04, 1.72, 50.5], [4.62, 9.47, 48.78], [3.54, 0.64, 48.46], [0.96, 0.22, 48.46], [0.54, 7.97, 48.46], [3.11, 8.39, 48.46], [2.04, 1.72, 48.14], [4.62, 9.48, 46.5], [2.04, 1.72, 46.4], [4.62, 9.47, 44.76], [3.54, 0.64, 44.44], [0.96, 0.22, 44.45], [0.54, 7.97, 44.44], [3.11, 8.39, 44.44], [2.04, 1.72, 44.12], [4.62, 9.48, 42.49], [2.04, 1.72, 42.38], [4.62, 9.47, 40.75], [3.54, 0.64, 40.43], [0.96, 0.22, 40.43], [0.54, 7.97, 40.42], [3.11, 8.39, 40.42], [2.04, 1.72, 40.1], [4.62, 9.48, 38.47], [2.04, 1.72, 38.36], [4.62, 9.47, 36.73], [3.54, 0.64, 36.41], [0.96, 0.22, 36.41], [0.54, 7.97, 36.41], [3.11, 8.39, 36.41], [2.05, 1.72, 36.31], [4.56, 9.4, 34.57], [2.14, 1.72, 34.44], [4.61, 9.47, 32.86], [3.65, 0.65, 32.33], [1.03, 0.13, 32.66], [0.44, 8.0, 32.24], [3.07, 8.47, 32.43], [2.06, 1.7, 32.59], [1.77, 1.61, 30.68], [4.62, 4.31, 54.68], [4.62, 4.3, 53.0], [3.52, 5.83, 52.67], [0.98, 5.41, 52.67], [0.56, 2.78, 52.67], [3.09, 3.21, 52.66], [2.04, 6.89, 52.21], [4.61, 4.31, 50.52], [2.04, 6.89, 50.5], [4.62, 4.31, 48.78], [3.54, 5.81, 48.46], [0.96, 5.39, 48.46], [0.54, 2.8, 48.46], [3.11, 3.23, 48.46], [2.04, 6.89, 48.14], [4.62, 4.31, 46.5], [2.04, 6.89, 46.4], [4.62, 4.31, 44.76], [3.54, 5.81, 44.44], [0.96, 5.39, 44.45], [0.54, 2.8, 44.44], [3.11, 3.23, 44.44], [2.04, 6.89, 44.12], [4.62, 4.31, 42.49], [2.04, 6.89, 42.38], [4.62, 4.31, 40.75], [3.54, 5.81, 40.43], [0.96, 5.39, 40.43], [0.54, 2.8, 40.42], [3.11, 3.23, 40.42], [2.04, 6.89, 40.1], [4.62, 4.31, 38.47], [2.04, 6.89, 38.36], [4.62, 4.31, 36.73], [3.54, 5.81, 36.41], [0.96, 5.39, 36.41], [0.54, 2.8, 36.41], [3.11, 3.23, 36.41], [2.04, 6.89, 36.13], [4.62, 4.45, 34.46], [1.99, 6.87, 34.29], [4.62, 4.32, 32.74], [3.53, 5.83, 32.31], [0.93, 5.38, 32.2], [0.52, 2.78, 32.62], [3.1, 3.26, 32.44], [2.03, 6.93, 32.27], [2.18, 7.11, 30.31]], "relaxed_positions_A": [[0.66, 3.82, 6.76], [4.31, 2.11, 6.78], [4.63, 0.56, 8.28], [4.82, 5.4, 8.14], [2.99, 7.22, 7.71], [2.53, 2.88, 7.94], [3.95, 8.95, 9.05], [1.31, 1.27, 9.08], [3.64, 4.07, 9.54], [1.39, 6.36, 9.26], [2.43, 5.26, 10.83], [2.65, 10.29, 10.37], [5.05, 2.52, 10.41], [0.14, 7.8, 10.47], [1.21, 3.82, 11.79], [3.9, 6.49, 11.77], [1.3, 9.16, 11.83], [3.89, 1.19, 11.82], [0.0, 0.0, 13.08], [0.0, 5.17, 13.08], [2.58, 7.75, 13.08], [2.58, 2.58, 13.08], [3.91, 9.11, 14.32], [1.25, 1.23, 14.32], [3.82, 3.94, 14.41], [1.33, 6.4, 14.41], [2.58, 5.17, 15.65], [2.58, 0.0, 15.65], [5.15, 2.58, 15.65], [0.0, 7.75, 15.65], [1.33, 3.94, 16.9], [3.82, 6.4, 16.9], [1.25, 9.11, 16.99], [3.91, 1.23, 16.99], [0.0, 0.0, 18.23], [5.15, 5.17, 18.23], [2.58, 7.75, 18.23], [2.58, 2.58, 18.23], [3.91, 9.11, 19.48], [1.25, 1.23, 19.48], [3.82, 3.94, 19.56], [1.33, 6.4, 19.56], [2.58, 5.17, 20.81], [2.58, 0.0, 20.81], [0.0, 2.58, 20.81], [0.0, 7.75, 20.81], [1.33, 3.94, 22.05], [3.82, 6.4, 22.05], [1.25, 9.11, 22.14], [3.91, 1.23, 22.14], [0.0, 0.0, 23.39], [0.0, 5.17, 23.39], [2.58, 7.75, 23.39], [2.58, 2.58, 23.39], [3.88, 9.13, 24.67], [1.28, 1.16, 24.64], [3.88, 3.91, 24.68], [1.29, 6.47, 24.72], [2.71, 5.29, 25.79], [2.49, 10.24, 26.1], [0.05, 2.53, 25.91], [5.04, 7.74, 26.05], [1.46, 4.0, 26.91], [3.8, 6.31, 27.35], [1.23, 8.87, 27.53], [3.9, 1.21, 27.26], [0.34, 0.3, 28.3], [0.33, 5.22, 28.4], [2.04, 6.95, 28.71], [2.75, 2.83, 28.35], [1.01, 1.9, 29.47], [4.57, 3.63, 29.78], [4.64, 9.52, 54.84], [4.65, 9.51, 53.16], [3.55, 0.7, 52.83], [1.01, 0.28, 52.83], [0.59, 7.99, 52.83], [3.12, 8.42, 52.82], [2.07, 1.76, 52.37], [4.64, 9.52, 50.68], [2.07, 1.76, 50.66], [4.65, 9.51, 48.94], [3.56, 0.68, 48.62], [0.99, 0.26, 48.62], [0.56, 8.01, 48.62], [3.14, 8.43, 48.62], [2.07, 1.76, 48.3], [4.65, 9.52, 46.66], [2.07, 1.76, 46.56], [4.65, 9.51, 44.92], [3.56, 0.68, 44.6], [0.99, 0.26, 44.61], [0.56, 8.01, 44.6], [3.14, 8.43, 44.6], [2.07, 1.76, 44.28], [4.65, 9.52, 42.65], [2.07, 1.76, 42.54], [4.65, 9.51, 40.91], [3.56, 0.68, 40.58], [0.99, 0.26, 40.59], [0.56, 8.01, 40.58], [3.14, 8.43, 40.58], [2.07, 1.76, 40.26], [4.65, 9.52, 38.63], [2.07, 1.76, 38.52], [4.65, 9.51, 36.89], [3.56, 0.68, 36.57], [0.99, 0.26, 36.57], [0.56, 8.01, 36.57], [3.14, 8.43, 36.57], [2.07, 1.76, 36.4], [4.58, 9.45, 34.69], [2.14, 1.73, 34.57], [4.65, 9.51, 32.98], [3.66, 0.68, 32.44], [1.03, 0.18, 32.75], [0.49, 8.03, 32.35], [3.1, 8.49, 32.52], [2.09, 1.75, 32.67], [1.86, 1.77, 30.8], [4.64, 4.35, 54.84], [4.65, 4.34, 53.16], [3.55, 5.87, 52.83], [1.01, 5.45, 52.83], [0.59, 2.82, 52.83], [3.12, 3.25, 52.82], [2.07, 6.93, 52.37], [4.64, 4.35, 50.68], [2.07, 6.93, 50.66], [4.65, 4.34, 48.94], [3.56, 5.85, 48.62], [0.99, 5.43, 48.62], [0.56, 2.84, 48.62], [3.14, 3.26, 48.62], [2.07, 6.93, 48.3], [4.65, 4.35, 46.66], [2.07, 6.93, 46.56], [4.65, 4.34, 44.92], [3.56, 5.85, 44.6], [0.99, 5.43, 44.61], [0.56, 2.84, 44.6], [3.14, 3.26, 44.6], [2.07, 6.93, 44.28], [4.65, 4.35, 42.65], [2.07, 6.93, 42.54], [4.65, 4.34, 40.91], [3.56, 5.85, 40.58], [0.99, 5.43, 40.59], [0.56, 2.84, 40.58], [3.14, 3.26, 40.58], [2.07, 6.93, 40.26], [4.65, 4.35, 38.63], [2.07, 6.93, 38.52], [4.65, 4.34, 36.89], [3.56, 5.85, 36.57], [0.99, 5.43, 36.57], [0.56, 2.84, 36.57], [3.14, 3.26, 36.57], [2.07, 6.93, 36.2], [4.69, 4.54, 34.61], [2.03, 6.91, 34.4], [4.66, 4.39, 32.9], [3.57, 5.89, 32.37], [0.98, 5.43, 32.25], [0.56, 2.86, 32.72], [3.15, 3.32, 32.66], [2.07, 6.97, 32.23], [2.2, 7.15, 30.34]], "largest_force_eV_per_A": 0.048}, "notes_on_the_results": {"warnings": ["Alone, the slab of NiSi₃P₄ carries a field, by which its bare levels were moved 0.21 eV.", "Alone, the slab of NiSi₃P₄ has states deep in its gap, as a face that isn't fully reconstructed does. Its bare levels, the dipole and the work may therefore be far from a real surface's, and so may the line-up where the crystals hardly bond.", "The slab of WO₃ carries a field, by which its levels are put 0.17 eV lower at the interface than in its middle. The values are less sure for that.", "In the slab of WO₃, the elements' potentials have shifted from the bulk's by amounts that differ by 0.26 eV, and their mean places its edges.", "WO₃'s bare levels, and so the dipole, are those of its partly filled plane, and may be far from a real surface's. So may the line-up, where the crystals hardly bond.", "In r²SCAN's narrower gaps the two crystals' bands overlap, so charge that passes between them may make the offsets too small.", "Alone, the slab of NiSi₃P₄ has rearranged, moving an atom of Si by 1.2 Å. Its bare levels are that slab's, and the work is measured against it.", "In the joined cell, through much of the slab of WO₃, some distances between neighbours have changed by about 0.6 Å beyond any strain, so it may no longer have the structure that is named.", "The method joins the film to the table's slab again only where under 0.5 J/m² of work is left, so this joined cell is the search's own, and may not be the lowest. A lower one would have a higher work, and could have another line-up and dipole.", "The comparison with measurements had each search's own bare slabs and joined cell, so it doesn't test a work that is found this way."]}, "run_times": ["structure search with the learned potential PET-MAD and D3 (168 atoms): 406 s on 16 vCPUs (Intel Xeon).", "r²SCAN+rVV10 potentials and edges of a bulk crystal in our DFT code, 2 runs (8 atoms): 7 to 8 s each on 16 vCPUs (Intel Xeon).", "HSE06 band edges of a bulk crystal in our DFT code, 2 runs (8 atoms): 5 to 8 s each on 16 vCPUs (AMD EPYC).", "r²SCAN+rVV10 relaxation of a slab in our DFT code, 5 runs (72 to 168 atoms): 81 to 1,346 s each on 16 vCPUs (AMD EPYC, Intel Xeon).", "r²SCAN+rVV10 single point of a slab in our DFT code, 5 runs (72 to 168 atoms): 21 to 172 s each on 16 vCPUs (AMD EPYC).", "r²SCAN+rVV10 single point of the table's slab in our DFT code (72 atoms): 69 s on 16 vCPUs (Intel Xeon).", "HSE06 band edges of NiSi₃P₄, at listed points and over the zone, in our DFT code (8 atoms): 9 s on 16 vCPUs (AMD EPYC).", "HSE06 band edges of WO₃, at listed points and over the zone, in our DFT code (8 atoms): 8 s on 16 vCPUs (AMD EPYC)."]}